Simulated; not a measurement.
{"formula": "SrSc4Al5", "space_group": "P4/mmm", "property": "orbital make-up of the electronic states", "method": {"name": "r²SCAN, with Löwdin's projections of the states", "program": "our DFT code", "known_error": "In our tests on 61 crystals, our DFT code and VASP agreed within 0.05 eV on a centre and 1 point on a share nine times in ten, but another choice of orbitals often changes a share by 10 to 60% of itself, and typically moves a centre by 0.1 eV, or by 0.3 for an early metal's d and 0.7 for a metal's p."}, "notes": ["Our DFT code projects the states on free atoms' orbitals, made orthogonal by Löwdin's method, and our own script averages over energy, so counts and shares are approximate.", "A shell's centre is the mean energy of the middle 80% of its filled states, over all its element's atoms, and its marks are the means around their 10% and 90% points. Its count includes its share of the bonds, so a formally empty shell has one too.", "Energies are from the Fermi level, and states are counted down to −17 eV. A shell may have gaps between its marks, so its centre is a mean and needn't be a level. Weight in a distant band can pull a mark far out, and the centre too.", "Densities of states are of both spins, and are converged to about 5%, except beside narrow peaks and in dips. Those at the Fermi level are averaged over about 0.1 eV, so beside a steep edge they take in its tail.", "The rest of the states lies in shells that aren't named, such as most elements' outer s, or in no orbital, as between the atoms. Most metals' empty p shells aren't projected on, so their neighbours' counts and shares take in part of that weight.", "The empty d shell of Sr is projected on for the shares, and not for the counts.", "The d shells of Sr and Sc are wide enough to take in part of the neighbours' states, so their weight in the filled states and at the Fermi level can be too high."], "values": {"filled_shells": {"Sc 3d": {"electrons_per_atom": 2.0, "centre_eV": -1.84, "lower_mark_eV": -4.8, "upper_mark_eV": -0.3}, "Al 3p": {"electrons_per_atom": 2.4, "centre_eV": -2.42, "lower_mark_eV": -5.5, "upper_mark_eV": -0.8}}, "states_at_the_fermi_level_per_eV_per_atom": 0.42, "mean_states_per_eV_per_atom_in_ranges_from_the_fermi_level": {"−1.5 to 0 eV": 0.52, "−0.3 to 0 eV": 0.46, "0 to 0.3 eV": 0.49, "0 to 1.5 eV": 0.95}, "shares_at_the_fermi_level_percent": {"Sc 3d": 58, "Al 3p": 19, "Sr 4d": 10, "the rest": 13}, "states_at_the_fermi_level_per_eV_per_atom_of_its_element": {"Sr 4d": 0.4, "Sc 3d": 0.61, "Al 3p": 0.16}}, "structure": {"cell": {"a": 3.462, "c": 17.575}, "sites": [["Sr", "1a", 0, 0, 0], ["Sc", "2g", 0, 0, 0.2213], ["Sc", "2g", 0, 0, 0.4073], ["Al", "1d", 0.5, 0.5, 0.5], ["Al", "2h", 0.5, 0.5, 0.1319], ["Al", "2h", 0.5, 0.5, 0.3143]], "relaxed_in": "r²SCAN", "starting_structure": "a guess, made by putting other elements into a known structure and scaling its cell"}, "ground_state": {"method": "r²SCAN", "program": "our DFT code", "energy_above_hull_meV_per_atom": 65, "magnetic_order": "none"}, "notes_on_the_results": {"notes": ["Within 1.5 eV of the Fermi level the density of states, per eV and atom and averaged over about 0.1 eV, is highest (1.41) at the upper end of that range. Within 1.5 eV of the Fermi level it is lowest (0.41) at −0.05 eV."]}, "run_times": {"this_property": ["Our DFT code, r²SCAN single point with density of states, 2 runs (10 atoms, 300 k-points, 1,444-point k-mesh for the density of states): 14 s each on 16 vCPUs (AMD EPYC).", "Of these, the runs added for the analysis of the shells (methods run: r²SCAN) used 3.7 vCPU-minutes.", "Of these, the runs added for the analysis of the Fermi level (methods run: r²SCAN) used 3.7 vCPU-minutes.", "A calculation may also rest on runs that weren't added for it."]}}